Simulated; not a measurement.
{"property": "binding of a point defect to a dislocation", "host": "Ru", "host_structure": "hcp", "dislocation": "basal ⟨a⟩ edge dislocation", "burgers_vector": "1/3⟨11-20⟩, 2.69 Å long", "line": "⟨1-100⟩", "glide_plane": "(0001)", "defect": "Al in place of Ru", "series": ["Substitutes for Ru, and its vacancy, at the basal ⟨a⟩ edge dislocation in Ru, by defect", "Al in place of Ru at the dislocations of Ru, by dislocation", "Substitutional Al at the basal ⟨a⟩ edge dislocation in hcp elements, by host"], "definition": "The defect's energy in the perfect crystal less that at its best place found at the core, each over the same cell without it, so that a positive value means attraction. The defect is defined by the atoms added and removed, and may take any shape.", "cell": "A periodic cell of 744 atoms, 9.3 Å long along the line, has two straight dislocations of opposite sign. Each lies 23 Å from the nearest other, and the cell was strained to cancel its mean normal stresses across the line, which leaves shear stresses of up to 1.7 GPa. Like dislocations repeat every 42 Å on a glide plane, which makes a split or spread core narrower than a lone one. One dislocation takes the defect.", "method": "Plane-wave PAW DFT in our DFT code, at 0 K, with no vibrations or spin–orbit coupling. Every run has a cutoff of 330 eV (the middle of its fade, and below the program's default for many elements), with our DFT code's larger frozen core for Ru, and Gaussian smearing of 0.25 eV. PBEsol relaxed the structures, at its own lattice. The values in r²SCAN and RPBE are single points on those, scaled to each one's own volume. Each supercell's energy follows our DFT code's search for lower electronic states, magnetic ones included. The reference is a perfect supercell of 256 atoms with the same length along the line. Forces are under 0.02 eV/Å, with the atoms over 11 Å across the line from the defect held, on a 1×1×2 k-mesh that is shifted by a quarter step. Half-shifted meshes of 2×2×6 and 3×3×7 in the two cells, run from the same moments with no new search, change PBEsol's binding by +0.00 eV, which is added to each method's value. They also decide between places within 0.08 eV.", "search": "At the core the learned potential PET-MAD made 47 relaxations, from unlike sites and from random leaps. DFT relaxed 6 structures: the lowest of those and some sites picked for their strain or bonding. The perfect crystal was searched likewise, with 1 in DFT.", "known_errors": "This kind of calculation narrowly missed its check against measurements. r²SCAN gave 9 of 13 bindings within a factor of 1.5 (median error 18%), while H in Al, N in Fe, O in Ta and Ag in Al were 36 to 70% too weak. Differences between like cases had 13 of 16 signs right, but a median error of 53%, where 50% was allowed. That covers only the hosts Al, Fe, Ni, Cu, Ag, Ta and W. In a test with embedded-atom potentials, this cell bound a vacancy 35% more strongly in Mg and 9% more strongly in Zr than a cell over twice as wide. In 5 DFT repeats, a line at least half as long again changed the binding by 0.015 eV (3%) on average. In 11 random cases, a search twice as wide and from another seed changed none by over 0.03 eV (3%). On nine bindings in Al, Cu, Mo and W, eight of them in smaller cells, r²SCAN in VASP differed by 0.012 eV (2%) on average, and by at most 0.035 eV (9%). On 27 in Al, Nb and Ta it differed by 0.029 eV (4%) on average, and most for Fe, whose moments differed too: by 0.12 eV (14%) in Ta, and by 0.23 eV in Nb, where our DFT code found no binding. In 58 tests of r²SCAN, PBEsol and RPBE on small cells, these settings gave forces within 0.5% of those at 600 eV with the default cores.", "binding_energy_eV": {"PBEsol": 1.07, "r²SCAN": 1.03, "RPBE": 0.96}, "agreement": "All find attraction. They span 0.11 eV, or 11% of their mean size.", "by_place": {"about": "PBEsol's binding at each unlike place that it relaxed, on the relaxations' mesh, plus the finer meshes' change of the best place's binding. So the other rows can be 0.1 eV off.", "columns": ["x from the core's middle (Å)", "y", "the clean site's volume (% over the crystal's)", "nearest atoms", "binding (eV)"], "rows": [[-1.2, 1.8, 11.2, "11 Ru at 2.51–3.12 Å", 1.07], [-2.2, -0.4, -2.1, "11 Ru at 2.49–2.79 Å", 0.88], [3.2, 1.8, 12.0, "12 Ru at 2.56–3.13 Å", 0.78], [-3.5, -0.4, -2.5, "11 Ru at 2.50–2.76 Å", 0.74], [-2.3, -2.6, -5.0, "12 Ru at 2.52–2.82 Å", 0.05], [8.3, -10.9, -0.2, "12 Ru at 2.65–2.71 Å", 0.02, "between the dislocations"]]}, "structures_in_PBEsol": {"about": "Of the main states. Atoms are given in Å from the guest, with z along the line, and at the core y normal to (0001). The crystal's nearest neighbours are 2.66 Å apart. A Löwdin charge depends on its basis, and suits only a comparison of the two places.", "clean_core": {"atoms_unlike_the_crystal's_by_common_neighbour_analysis_in_4.66_ang_of_line": {"fcc": 4, "other": 10}}, "at_the_core": {"ang_from_the_core's_middle": 2.2, "side": "away from the extra half-plane (stretched)", "clean_site's_Voronoi_volume_percent_over_the_crystal's": 11.2, "nearest_atoms": "11 Ru at 2.51–3.12 Å", "ang_off_its_site": 0.13, "host_atoms_that_moved_over_0.3_bonds": 0, "Lowdin_charge_e": -0.52, "moment_added_to_the_cell_muB": 0.0, "atoms": ["Al 0.00 0.00 0.00", "Ru 0.17 -2.22 -1.16", "Ru 0.07 2.04 1.50", "Ru -1.42 2.09 -0.87", "Ru 1.57 2.07 -0.81", "Ru -1.05 -2.27 1.23", "Ru -1.71 -0.03 2.25", "Ru 1.41 -2.26 1.19", "Ru 1.78 0.01 -2.35", "Ru 1.81 -0.02 2.35", "Ru -1.68 -0.02 -2.46", "Ru -3.12 0.07 -0.14", "Ru 3.30 -0.02 -0.06", "Ru -2.30 -2.20 -1.07", "Ru 2.63 -2.25 -1.13", "Ru 0.06 2.05 -3.13", "Ru -2.84 2.15 1.44", "Ru 3.00 2.08 1.47"]}, "in_the_perfect_crystal": {"nearest_atoms": "12 Ru at 2.66–2.71 Å", "ang_off_its_site": 0.0, "host_atoms_that_moved_over_0.3_bonds": 0, "Lowdin_charge_e": -0.5, "moment_added_to_the_cell_muB": 0.0, "atoms": ["Al 0.00 0.00 0.00", "Ru 0.00 2.15 1.55", "Ru 1.35 -2.15 -0.78", "Ru 0.00 -2.16 1.55", "Ru 1.35 2.16 -0.78", "Ru -1.35 2.16 -0.78", "Ru -1.35 -2.16 -0.78", "Ru 1.34 0.00 -2.35", "Ru -1.36 0.00 2.34", "Ru -1.35 0.00 -2.35", "Ru 1.36 0.00 2.34", "Ru 2.71 0.00 0.01", "Ru -2.71 0.00 0.01", "Ru 2.69 2.12 1.55", "Ru 2.69 -2.12 1.55", "Ru -2.69 2.12 1.55", "Ru -2.69 -2.12 1.55", "Ru 0.00 2.12 -3.11", "Ru 0.00 -2.12 -3.11"]}}, "run_times": ["PBEsol relaxation of the host alone in the dipole's cell, with a search for lower electronic states, in our DFT code (744 atoms): 293 s on one H200.", "a search of a defect's sites and shapes, with the learned potential PET-MAD, 2 runs (256 to 744 atoms): 167 to 525 s each on 16 vCPUs (AMD EPYC).", "PBEsol relaxation of the defect in the dipole's cell, with a search for lower electronic states, in our DFT code, 4 runs (744 atoms): 198 to 219 s each on one H200.", "PBEsol relaxation of the defect in the dipole's cell, with a search for lower electronic states, in our DFT code, 2 runs (744 atoms): 204 to 211 s each on one H100.", "PBEsol single point of the host alone in the dipole's cell, on a finer mesh, in our DFT code, 2 runs (744 atoms): 91 to 172 s each on one H200.", "PBEsol single point of the defect in the dipole's cell, on a finer mesh, in our DFT code, which lacked memory, which ended unfinished: 815 s on 32 vCPUs (Intel Xeon).", "PBEsol single point of the defect in the dipole's cell, on a finer mesh, in our DFT code (744 atoms): 91 s on one H200.", "r²SCAN single point of the defect in the dipole's cell, with a search for lower electronic states, in our DFT code (744 atoms): 366 s on one H100.", "r²SCAN single point of the host alone in the dipole's cell, with a search for lower electronic states, in our DFT code (744 atoms): 313 s on one H200.", "RPBE single point of the defect in the dipole's cell, with a search for lower electronic states, in our DFT code (744 atoms): 188 s on one H200.", "RPBE single point of the host alone in the dipole's cell, with a search for lower electronic states, in our DFT code (744 atoms): 185 s on one H200.", "PBEsol relaxation of the host alone in the perfect supercell, with a search for lower electronic states, in our DFT code (256 atoms): 671 s on 16 vCPUs (AMD EPYC).", "PBEsol relaxation of the defect in the perfect supercell, with a search for lower electronic states, in our DFT code (256 atoms): 1,166 s on 16 vCPUs (AMD EPYC).", "PBEsol single point of the host alone in the perfect supercell, on a finer mesh, in our DFT code (256 atoms): 28 s on one H200.", "PBEsol single point of the defect in the perfect supercell, on a finer mesh, in our DFT code (256 atoms): 27 s on one H200.", "r²SCAN single point of the defect in the perfect supercell, with a search for lower electronic states, in our DFT code (256 atoms): 1,361 s on 16 vCPUs (AMD EPYC).", "r²SCAN single point of the host alone in the perfect supercell, with a search for lower electronic states, in our DFT code (256 atoms): 1,040 s on 16 vCPUs (AMD EPYC).", "RPBE single point of the defect in the perfect supercell, with a search for lower electronic states, in our DFT code (256 atoms): 961 s on 16 vCPUs (AMD EPYC).", "RPBE single point of the host alone in the perfect supercell, with a search for lower electronic states, in our DFT code (256 atoms): 582 s on 16 vCPUs (AMD EPYC)."]}